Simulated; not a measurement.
{"formula": "Tl3GdS3", "space_group": "P2_1/m", "property": "orbital make-up of the electronic states", "method": {"name": "r²SCAN+rVV10, with Löwdin's projections of the states", "program": "our DFT code", "known_error": "In our tests on 61 crystals, our DFT code and VASP agreed within 0.05 eV on a centre and 1 point on a share nine times in ten, but another choice of orbitals often changes a share by 10 to 60% of itself, and typically moves a centre by 0.1 eV, or by 0.3 for an early metal's d and 0.7 for a metal's p."}, "notes": ["Our DFT code projects the states on free atoms' orbitals, made orthogonal by Löwdin's method, and our own script averages over energy, so counts and shares are approximate.", "A shell's centre is the mean energy of the middle 80% of its filled states, over all its element's atoms, and its marks are the means around their 10% and 90% points. Its count includes its share of the bonds, so a formally empty shell has one too.", "r²SCAN puts Gd's filled 4f states about 3 eV too high, and its empty ones too low.", "Energies are from the valence-band top, and states are counted down to −12 eV, or −17 for Tl 6s, Tl 6p, Gd 5d and S 3p. A shell may have gaps between its marks, so its centre is a mean and needn't be a level. Weight in a distant band can pull a mark far out, and the centre too.", "The shares of the highest filled and the lowest empty state are means over any states that are degenerate with them. Those within 0.3 eV can differ, since a flatter band nearby can outweigh that state.", "The rest of the states lies in shells that aren't named, such as most elements' outer s, or in no orbital, as between the atoms. Most metals' empty p shells aren't projected on, so their neighbours' counts and shares take in part of that weight.", "The d shell of Gd is wide enough to take in part of the neighbours' states, so its weight in the filled states can be too high.", "These states are calculated without spin–orbit coupling, which would split Gd 4f and Tl 6p.", "The remaining notes are on the crystal's structure and ground state.", "The gap in r²SCAN+rVV10 is typically 20 to 30% too narrow, by our tests.", "With spin–orbit coupling a gap in r²SCAN+rVV10 is usually too narrow, so it needn't be nearer the real one than the gap without.", "r²SCAN+rVV10 can choose the wrong magnetic order, or give one to a crystal that really has none."], "caution": "The crystal's structure or ground state is in some doubt; see the notes after the results.", "structure": {"cell": {"a": 8.569, "b": 4.047, "c": 11.698, "beta": 96.43}, "sites": [["Tl", "2e", 0.1062, 0.25, 0.3525], ["Tl", "2e", 0.1755, 0.25, 0.856], ["Tl", "2e", 0.6637, 0.25, 0.8829], ["Gd", "2e", 0.6121, 0.25, 0.3831], ["S", "2e", 0.1678, 0.25, 0.6035], ["S", "2e", 0.5815, 0.25, 0.1473], ["S", "2e", 0.6101, 0.25, 0.6191]], "relaxed_in": "r²SCAN+rVV10", "starting_structure": "a guess, made by putting other elements into another crystal's structure, and relaxing or resizing it with learned potentials"}, "values": {"filled_shells": {"Tl 6s": {"electrons_per_atom": 1.8, "centre_eV": -4.35, "lower_mark_eV": -6.1, "upper_mark_eV": -0.9}, "Tl 6p": {"electrons_per_atom": 1.0, "centre_eV": null, "lower_mark_eV": null, "upper_mark_eV": -1.0}, "Gd 5d": {"electrons_per_atom": 1.8, "centre_eV": null, "lower_mark_eV": null, "upper_mark_eV": -1.1}, "Gd 4f": {"electrons_per_atom": 7.1, "centre_eV": -4.22, "lower_mark_eV": -4.3, "upper_mark_eV": -4.2}, "S 3p": {"electrons_per_atom": 4.6, "centre_eV": -1.99, "lower_mark_eV": -4.4, "upper_mark_eV": -0.8}}, "shares_within_0.3_eV_of_the_valence_band_top_percent": {"S 3p": 65, "Tl 6s": 22, "Tl 6p": 7, "Gd 4f": 2, "Gd 5d": 2, "the rest": 2}, "shares_within_0.3_eV_of_the_conduction_band_bottom_percent": {"Tl 6p": 78, "Tl 6s": 5, "S 3p": 4, "Gd 5d": 1, "Gd 4f": 1, "the rest": 11}, "shares_of_the_highest_filled_state_percent": {"S 3p": 70, "Tl 6s": 22, "Gd 4f": 3, "Tl 6p": 3, "Gd 5d": 1, "the rest": 2}, "shares_of_the_lowest_empty_state_percent": {"Tl 6p": 81, "Tl 6s": 5, "S 3p": 2, "Gd 4f": 1, "the rest": 11}}, "ground_state": {"method": "r²SCAN+rVV10", "program": "our DFT code", "energy_above_hull_meV_per_atom": 0, "magnetic_order": "antiferromagnetic"}, "notes_on_the_results": {"notes": ["Part of Tl 6p lies far down, among the s bands, which pull its lower mark down to −12.0 eV, and can pull its centre too, which comes out at −3.73 eV, so neither is given as a value.", "Part of Gd 5d lies far down, among the s bands, which pull its lower mark down to −11.9 eV, and can pull its centre too, which comes out at −3.55 eV, so neither is given as a value.", "The remaining notes are on the crystal's structure and ground state.", "The ground state's band edges weren't searched for again with spin–orbit coupling, so its gap with that may be too wide."]}, "run_times": {"this_property": ["Our DFT code, r²SCAN+rVV10 single point with density of states (28 atoms, 3×3×3 k-mesh, 245-point k-mesh for the density of states, spin-polarised): 5.7 min on 16 vCPUs (Intel Xeon)."]}}